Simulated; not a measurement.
{"formula": "Ba4Pd4Si3", "space_group": "C2/c", "property": "Bader charges", "method": {"name": "r²SCAN, with Bader's analysis of the density", "program": "our DFT code", "known_error": "In our tests on over 100 crystals, our DFT code's and VASP's mean charges of an element differed by 0.01 e in the median, and by about 0.3 e at most, in perchlorates, where our DFT code's match a calculation with all the electrons."}, "notes": ["Sites are numbered by element in the order of the structure's list, and are given only where an element's atoms differ by 0.05 e or more.", "A Bader charge is not an oxidation state: in a salt it's usually smaller, and in an alloy it also counts how the atoms share the space.", "Our own script averages the atoms' charges, and gives any maximum of the density on a bond between two like atoms of a non-metal or metalloid to those atoms.", "Electrons between the atoms, as in an electride, count as an atom's unless the density has a maximum there."], "values": {"mean_charges_e": {"Ba": 1.21, "Pd": -1.07, "Si": -0.19}, "charges_of_unlike_sites_e": {"Si1": -0.09, "Si2": -0.23}, "mean_basin_volumes_Å3": {"Ba": 28.3, "Pd": 26.4, "Si": 23.4}}, "structure": {"cell": {"a": 23.331, "b": 6.544, "c": 7.897, "beta": 106.44}, "sites": [["Ba", "8f", 0.0747, 0.1236, 0.4684], ["Ba", "8f", 0.1693, 0.387, 0.9268], ["Pd", "8f", 0.0488, 0.3693, 0.0619], ["Pd", "8f", 0.223, 0.145, 0.6142], ["Si", "4e", 0, 0.5753, 0.25], ["Si", "8f", 0.1963, 0.1063, 0.2959]], "relaxed_in": "r²SCAN", "starting_structure": "a guess, made by putting other elements into another crystal's structure, and relaxing or resizing it with learned potentials"}, "ground_state": {"method": "r²SCAN", "program": "our DFT code", "energy_above_hull_meV_per_atom": 78, "magnetic_order": "none"}, "run_times": {"this_property": ["Our DFT code, r²SCAN single point with Bader charges (22 atoms, 196 k-points): 50 s on 16 vCPUs (Intel Xeon)."]}}